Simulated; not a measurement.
{"property": "structure and energy of a dislocation's core", "host": "ZnTe", "host_structure": "zinc-blende", "dislocation": "perfect screw dislocation", "burgers_vector": "1/2⟨110⟩, 4.32 Å long", "line": "⟨110⟩", "form": "shuffle set, in the middle of a six-membered ring (rings as seen along the line)", "series": "The perfect screw dislocation by host and by form, and the dislocations of ZnTe.", "cell": "A periodic cell of 288 atoms, 8.6 Å long along the line, has two straight dislocations of opposite sign. Each lies 21 Å from the nearest other, and the cell was strained to cancel its mean stress, except along the line. They were begun undissociated, and the cell is too small for widely split partials.", "method": "Plane-wave PAW DFT, at 0 K, with no vibrations or spin–orbit coupling. Every run has a cutoff of 330 eV (the middle of its fade, and below the program's default for many elements), with the DFT code's larger frozen core for Te, and Gaussian smearing of 0.01 eV. r²SCAN relaxed the structures, at its own lattice. The values in HSE06 and a dielectric-dependent r²SCAN hybrid (12.7% exact exchange, which is 1/ε∞ in r²SCAN) are single points on those. Each supercell's energy follows the DFT code's search for lower electronic states, magnetic ones included. Forces are under 0.005 eV/Å on a 1×1×2 k-mesh that is shifted by a quarter step. The final energies and bands are on Γ-centred meshes, of 1×1×6 in r²SCAN, and 1×1×4 in HSE06 and the dielectric-dependent r²SCAN hybrid.", "search": "Classical potentials, fitted to other crystals of this sort or to this one, relaxed 7580 starts from elasticity, some after heating. DFT relaxed 2 of their low or well-known forms. The learned potential PET-MAD then relaxed 320 random leaps from the lowest, and DFT relaxed 2 of its other forms. Only neutral, stoichiometric cells of this period were tried.", "definition": "Energies are for each Å of one dislocation, as the mean of the two. The excess is over the same atoms in the perfect crystal, and depends on this cell. The core's energy is that less the array's anisotropic elastic energy, such that a lone dipole of width d along x has 2 E_core + 2 K ln(d/b). So it depends on the choice of b as the core's radius. The excess volume is the cell's over the crystal's for the same atoms, at the crystal's length along the line. Forms are compared by the core's energy, with r²SCAN's elastic energies in every method.", "known_errors": "This kind of calculation missed its check against measurements. Only 4 of 11 HSE06 level depths were within a factor of 1.5 (median error 61%), and those of partials in CdTe, ZnSe and GaN, which charge each other in these cells, were 680–850% too deep. r²SCAN matched 9 of 11 imaged forms, no better than guessing, missing AlN's edge and GaN's mixed core. Two spacings in CdTe were 1% and 11% too wide. Energies and bond lengths are unchecked. For the lowest forms of 12 partials and Lomer dislocations, a cell with 1.8 times the atoms changed the core's energy by 0.005 eV/Å (2%) on average, and the array's HSE06 gap by 0.05 eV (5%). Split and metallic cores can change several times as much. In 19 random cases, twice as many leaps from another seed found a lower form twice, by up to 0.015 eV/Å (4%), and once missed the first search's, by 0.07 eV/Å (12%). In 58 tests of r²SCAN, PBEsol and RPBE on small cells, these settings gave forces within 0.5% of those at 600 eV with the default cores.", "excess_energy_eV_per_ang": {"r²SCAN": 0.53, "HSE06": 0.511, "dielectric-dependent r²SCAN hybrid": 0.541}, "agreement": "They span 0.030 eV/Å, or 6% of their mean size.", "in_r²SCAN": {"core_energy_eV_per_ang": 0.288, "elastic_energy_eV_per_ang": 0.241, "prefactor_K_eV_per_ang": 0.218, "excess_volume_ang3_per_ang": 1.0, "crystal": {"lattice_ang": {"a": 6.115}, "stiffness_GPa": {"C11": 72, "C12": 39, "C44": 34}}}, "forms": {"energy_over_r²SCAN's_lowest_form_eV_per_ang": {"another bonding, which relaxed from the start 'glide set, reconstructed with a double period'": {"r²SCAN": 0.0, "HSE06": 0.0, "dielectric-dependent r²SCAN hybrid": 0.0}, "shuffle set, in the middle of a six-membered ring (rings as seen along the line)": {"r²SCAN": 0.01, "HSE06": 0.011, "dielectric-dependent r²SCAN hybrid": 0.011}}, "agreement": "No method puts another form more than 0.005 eV/Å below r²SCAN's lowest."}, "Kohn_Sham_levels": {"about": "In eV above the perfect crystal's valence edge, as the potential at the atoms farthest from the cores places it, and at the mesh's k-points. They include the shifts from the array's strain. Where has_gap is false, bands overlap or are partly filled. bands has up to four filled and four empty ones that reach into the gap (in a magnetic cell each is one spin's), each as its lowest and highest level, its filling, and at its end nearest mid-gap its shares within 2.3 bonds of each core (where an even spread gives 0.12).", "r²SCAN": {"crystal's_gap": 1.8, "highest_filled_level": 0.14, "lowest_empty_level": 1.62, "has_gap": true}, "HSE06": {"crystal's_gap": 2.24, "highest_filled_level": 0.15, "lowest_empty_level": 2.06, "has_gap": true, "bands": [[-0.19, 0.07, 1.0, 0.15, 0.15], [-0.19, 0.15, 1.0, 0.13, 0.13], [2.06, 2.74, 0.0, 0.19, 0.19], [2.18, 2.74, 0.0, 0.39, 0.36]]}, "dielectric-dependent r²SCAN hybrid": {"crystal's_gap": 2.5, "highest_filled_level": 0.15, "lowest_empty_level": 2.3, "has_gap": true}}, "structure_in_r²SCAN": {"about": "z is along the line, and y normal to {111}. The atoms nearest to a core are given as element, x, y and z in Å from its middle, and Löwdin charge in e (less the cell's mean). Atoms count as bonded within 1.2 times the crystal's bond, and like ones that share no unlike neighbour within 1.22 times their covalent radii's sum and 1.4 bonds (1.5 if both lack a neighbour).", "cell_ang": [[22.88, -21.16, 2.16], [22.22, 21.16, -2.16], [0.0, 0.0, 8.65]], "one of the two cores": {"period_ang": 4.32, "in_8.65_ang_of_line": {"rings_of_3_4_5_or_7_atoms": {}, "atoms_without_their_four_usual_neighbours": {}}, "shortest_and_longest_bonds_ang": {"Zn–Te": [2.57, 2.93]}, "least_and_greatest_bond_angle_deg": [90, 132], "least_and_greatest_Voronoi_volume_percent_over_the_crystal's": [-2.3, 1.6], "atoms": ["Zn 1.55 -0.99 6.05 1.02", "Zn 1.55 -0.99 1.73 1.02", "Te -0.83 -1.78 4.94 -1.04", "Te -0.83 -1.78 0.62 -1.04", "Te 1.43 1.52 2.86 -1.05", "Te 1.43 1.52 7.18 -1.05", "Zn -2.25 -0.86 6.88 1.03", "Zn -2.26 -0.86 2.55 1.03", "Zn 0.09 2.55 0.91 1.04", "Zn 0.09 2.55 5.24 1.04", "Te -2.37 1.73 1.71 -1.08", "Te -2.37 1.73 6.04 -1.08", "Te 2.88 -1.92 8.21 -1.02", "Te 2.88 -1.92 3.88 -1.02", "Zn -3.65 2.63 8.19 1.05", "Zn -3.65 2.63 3.87 1.05", "Zn -0.84 -4.42 5.22 1.04", "Zn -0.84 -4.42 0.90 1.04", "Zn 3.90 2.46 2.61 1.04", "Zn 3.90 2.46 6.93 1.04"]}}, "run_times": ["r²SCAN relaxations of a clean dipole's atoms and cell, in the DFT code, 3 runs (288 atoms): 41 to 49 s each on one H200.", "r²SCAN single point of a clean dipole, with a search for lower electronic states, in the DFT code (288 atoms): 28 s on one H200.", "HSE06 single point of a clean dipole, with a search for lower electronic states, in the DFT code (288 atoms): 56 s on one H200.", "dielectric-dependent r²SCAN hybrid single point of a clean dipole, with a search for lower electronic states, in the DFT code (288 atoms): 79 s on one H100.", "a search for other forms of the cores, with the learned potential PET-MAD, 2 runs (288 atoms): 330 to 765 s each on 16 vCPUs (AMD EPYC, Intel Xeon).", "r²SCAN single point of the perfect supercell, with a search for lower electronic states, in the DFT code (288 atoms): 27 s on one H200.", "HSE06 single point of the perfect supercell, with a search for lower electronic states, in the DFT code (288 atoms): 41 s on one H200.", "dielectric-dependent r²SCAN hybrid single point of the perfect supercell, with a search for lower electronic states, in the DFT code (288 atoms): 61 s on one H200."]}